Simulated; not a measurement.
{"property": "local vibrational modes of a defect", "host": "wurtzite GaN", "formula": "GaN", "defect": "Fe on a site of Ga paired with an interstitial Li", "symbol": "Fe_Ga–Li_i", "charge": "0", "space_group_of_the_host": "P6_3mc", "series": ["Local modes of an interstitial Li paired with another defect, in wurtzite GaN", "Local modes of Fe_Ga–Li_i in wurtzite GaN, by charge", "Local modes of Fe_Ga–Li_i(0) across hosts"], "method": "Every value is calculated by DFT, and not measured, in the plane-wave PAW program VASP 6.6.1, and is in the meta-GGA r²SCAN unless it's under another method's name. The cell has 72 sites, on the lattice of r²SCAN in our DFT code, with one mean-value k-point, a cutoff of 500 eV and the PAW files Fe_pv, Ga_d_GW, Li_sv_GW and N_GW_new. Each run began with a rough one in PBEsol. The form and spin that it starts from were the lowest at this charge in HSE06, in a search of many sites, shapes and spins in our DFT code, on an earlier build, in which this charge is stable for some Fermi levels. That leaves out states whose carrier spreads into the host's bands. Such a search misses a lower form in about 4% of cases. r²SCAN relaxed that start, and moved the light atom (Li#1) by ±0.02 Å along three axes. The other force constants began as the perfect supercell's in r²SCAN, with guessed springs for new bonds. Those that a local mode needs were then calculated, by further moves along it, until at least 95% of it lay along calculated moves. That analysis is by our own code. To compare methods, the screened hybrid HSE06 and the GGAs PBEsol and RPBE were each set to relax the defect in that cell, and to move it there along the highest of those modes, up to three (only the highest of a degenerate set), allowing for a small change in their shape. All keep that one lattice. Each method's own would change its values. There is no dispersion term, spin–orbit coupling, temperature or zero-point expansion of the lattice.", "lab_check": "For modes of heavier atoms, r²SCAN passed a check against 45 measured lines in semiconductors, with none in an oxide. It found no mode for one. Its harmonic values of the rest were 2.0% off on average and 9% at worst, and its changes between defects in one host were 8% off, with the right sign in 269 of the 270 that were over 3%. HSE06 was about 2% off, and PBEsol and RPBE 3 to 4% too low. Over both H and heavier atoms, 45 isotope shifts were 4.6% off. Most of the measured lines were read in abstracts, reviews and tables, and no mode in a gap of the host's bands was among them.", "known_error": "In 95 defects in oxides, nitrides and other crystals with wide gaps, a cell of about twice this size changed local modes by 0.5% on average and 2.6% at most, but for one that relaxed otherwise. A 2×2×2 k-mesh changed those of about 120 defects by 0.2% on average and 3% at most. Harder PAW files at 950 eV changed 115 defects' modes by 0.5% on average and 7% at most. Moving every atom changed three defects' by at most 0.2%. A mode near a band's edge can count as local in one cell and not in another, and one can be missed if it's weakly localised, above all in a gap, or if it lies mostly on a displaced neighbour. Under 1,000 cm⁻¹ HSE06's values, which come from its forces, are now and then rough. ", "definitions": "A local mode here lies outside the perfect crystal's phonon bands (over 1% above their top, or in a gap and 2.5% clear of them), and has at least 30% of its kinetic energy on the light atoms and their neighbours. The defect's other atoms may have modes of their own, which are given apart, and only where they were calculated and lie over 2% above the bands. The point group is that of the atoms within about 3 Å of the defect, to 0.05 Å. Modes that it makes degenerate are given as one, at their mean, since the cell's shape and its k-points can split them, and can lower the point group too. Wavenumbers are harmonic unless they're called anharmonic, and are for each element's commonest isotope. Whether a mode shows in infrared absorption or Raman scattering isn't calculated. A light atom's force constants and own wavenumbers are with every other atom held, along its three principal axes, and aren't lines of a spectrum. Its quartiles are those of the wavenumbers among which its kinetic energy along that axis is shared once all atoms move. Inside the host's bands these are rough, since they rest mostly on the perfect crystal's force constants, and are no sharp lines. A small v is a vacancy.", "structure_in_r²SCAN": {"shape": "One Fe lies on a 4-fold site of Ga, with 4 N at 1.95 to 2.15 Å and 1 Li at 2.34 Å. One Li lies between the sites, with 3 N at 1.88 to 2.00 Å, 5 Ga at 2.33 to 2.46 Å and 1 Fe at 2.34 Å. Those two atoms are 2.34 Å apart.", "point_group": "Cs", "atoms_Å": {"Li#1": "0.000 0.000 0.000", "N#2": "-1.464 1.034 0.566", "N#3": "0.166 -1.787 0.561", "N#4": "1.651 0.951 0.591", "Ga#5": "-1.551 1.038 -1.399", "Ga#6": "0.126 -1.868 -1.404", "Fe#7": "-1.641 -0.950 1.377", "Ga#8": "1.756 -0.924 1.285", "Ga#9": "0.081 1.979 1.288", "Ga#10": "1.749 1.005 -1.400", "N#11": "-1.464 -0.847 -1.969"}, "largest_force_left_eV/Å": 0.007}, "electrons_in_r²SCAN": {"net_spin_μB": 4, "moments_in_the_atoms'_spheres_μB": {"Fe#7": 3.41}, "least_gap_within_one_spin_at_the_k_point_eV": 1.35, "energies_of_other_net_spins_above_it_unrelaxed_eV": {"2 μB": 1.21, "6 μB": 1.89}}, "top_of_the_host's_phonon_bands_in_r²SCAN": "742 cm⁻¹, from the force constants of a perfect cell of 156 sites. Those lack the long-range field of the longest longitudinal optical waves, which may lie higher, or in a gap. Without that field a gap among the optical bands can also close, and a mode in it then isn't listed.", "local_modes": [{"r²SCAN_wavenumber_cm⁻¹": 787, "degeneracy": 1, "lies": "6% above the host's phonon bands", "shares_of_its_kinetic_energy": {"Li#1": 0.43, "N#2": 0.23, "N#3": 0.22}, "moves_for_a_longest_of_1": {"Li#1": "0.50 -0.87 0.00", "N#2": "-0.43 0.22 0.18", "N#3": "0.03 0.48 -0.18"}, "changes_of_bonds_with_those_moves": {"Li#1–N#2": 1.38, "Li#1–N#3": -1.37, "Li#1–Ga#5": 0.75, "Li#1–Ga#6": -0.75, "Li#1–Ga#9": 0.73, "Li#1–Ga#8": -0.74}, "direction_of_Li#1's_move": "90° from the c axis", "isotopes_in_r²SCAN": [{"change": "⁶Li in place of ⁷Li at Li#1", "wavenumber_cm⁻¹": 818, "shift_cm⁻¹": 30.9}], "by_method_cm⁻¹": {"r²SCAN": 787, "HSE06": 779, "PBEsol": 773, "RPBE": 783}, "methods'_range_as_%_of_their_mean": 1.8}, {"r²SCAN_wavenumber_cm⁻¹": 750, "degeneracy": 1, "lies": "1% above the host's phonon bands, but so near them that the longest longitudinal optical waves, which the cell lacks, may reach it", "motion": "It's mostly a motion of other atoms, with under a tenth of its kinetic energy on Li#1.", "shares_of_its_kinetic_energy": {"N#3": 0.3, "N#2": 0.3, "Li#1": 0.07}, "moves_for_a_longest_of_1": {"Li#1": "0.53 0.30 -0.35", "N#2": "-0.86 0.34 0.37", "N#3": "-0.13 -0.92 0.37", "N#4": "0.15 0.08 0.10", "Ga#10": "-0.04 -0.02 0.04", "N#11": "-0.13 -0.09 -0.06"}, "changes_of_bonds_with_those_moves": {"Li#1–N#2": 1.32, "Li#1–N#3": 1.31, "Li#1–N#4": -0.29, "Li#1–Fe#7": 0.72, "Li#1–Ga#8": -0.11, "Li#1–Ga#10": -0.76}, "isotopes_in_r²SCAN": [{"change": "⁶Li in place of ⁷Li at Li#1", "wavenumber_cm⁻¹": 755, "shift_cm⁻¹": 5.6}], "by_method_cm⁻¹": {"r²SCAN": 750, "HSE06": 751, "PBEsol": 728, "RPBE": 738}, "methods'_range_as_%_of_their_mean": 3.2}, {"r²SCAN_wavenumber_cm⁻¹": 500, "degeneracy": 1, "lies": "in the gap between the host's phonon bands, from 342 to 538 cm⁻¹", "shares_of_its_kinetic_energy": {"Li#1": 0.59, "N#4": 0.1, "N#11": 0.08, "N#3": 0.03, "N#2": 0.03}, "moves_for_a_longest_of_1": {"Li#1": "-0.78 -0.46 -0.43", "N#2": "-0.10 0.05 0.10", "N#3": "0.00 -0.12 0.10", "N#4": "-0.25 -0.15 -0.06", "Ga#5": "0.02 -0.05 0.00", "Ga#6": "-0.03 0.04 0.00", "N#11": "0.11 0.06 0.23"}, "changes_of_bonds_with_those_moves": {"Li#1–N#4": 0.7, "Li#1–Ga#5": -0.61, "Li#1–Ga#6": -0.62, "Li#1–Fe#7": -0.51, "Li#1–Ga#9": 0.69, "Li#1–Ga#8": 0.68, "Li#1–Ga#10": 0.53}, "direction_of_Li#1's_move": "65° from the c axis", "isotopes_in_r²SCAN": [{"change": "⁶Li in place of ⁷Li at Li#1", "wavenumber_cm⁻¹": 520, "shift_cm⁻¹": 20.2}], "by_method_cm⁻¹": {"r²SCAN": 500, "HSE06": 499, "PBEsol": 487, "RPBE": 496}, "methods'_range_as_%_of_their_mean": 2.7}, {"r²SCAN_wavenumber_cm⁻¹": 487, "degeneracy": 1, "lies": "in the gap between the host's phonon bands, from 342 to 538 cm⁻¹", "motion": "It's mostly a motion of other atoms, with under a tenth of its kinetic energy on Li#1.", "shares_of_its_kinetic_energy": {"N#3": 0.4, "N#2": 0.36, "Fe#7": 0.03, "Ga#6": 0.02}, "moves_for_a_longest_of_1": {"Li#1": "0.01 0.00 -0.17", "N#2": "0.18 0.79 -0.48", "N#3": "0.82 -0.26 -0.51", "Ga#5": "0.00 -0.05 0.08", "Ga#6": "-0.04 0.03 0.09", "Fe#7": "-0.08 -0.04 0.08", "Ga#8": "-0.08 -0.01 0.00", "Ga#9": "-0.05 -0.06 0.00", "N#11": "0.02 0.01 0.08"}, "changes_of_bonds_with_those_moves": {"Li#1–N#2": 0.21, "Li#1–N#3": 0.21, "Li#1–Ga#5": -0.17, "Li#1–Ga#6": -0.18, "Li#1–Fe#7": 0.23, "Li#1–Ga#10": -0.11}}, {"r²SCAN_wavenumber_cm⁻¹": 472, "degeneracy": 1, "lies": "in the gap between the host's phonon bands, from 342 to 538 cm⁻¹", "motion": "It's mostly a motion of other atoms, with under a tenth of its kinetic energy on Li#1.", "shares_of_its_kinetic_energy": {"N#2": 0.42, "N#3": 0.4, "Ga#5": 0.02, "Li#1": 0.02, "Fe#7": 0.02, "Ga#8": 0.02}, "moves_for_a_longest_of_1": {"Li#1": "0.04 -0.23 0.24", "N#2": "-0.10 -0.90 0.43", "N#3": "0.78 -0.41 -0.40", "Ga#5": "-0.02 0.05 -0.09", "Ga#6": "-0.03 0.02 0.09", "Fe#7": "-0.04 0.11 -0.01", "Ga#8": "-0.10 0.00 -0.01", "Ga#9": "0.05 0.07 0.01"}, "changes_of_bonds_with_those_moves": {"Li#1–N#2": -0.21, "Li#1–Ga#5": 0.37, "Li#1–Ga#6": -0.1, "Li#1–Fe#7": -0.22, "Li#1–Ga#9": 0.12, "Li#1–Ga#8": -0.33, "Li#1–Ga#10": 0.22}, "isotopes_in_r²SCAN": [{"change": "⁶Li in place of ⁷Li at Li#1", "wavenumber_cm⁻¹": 472, "shift_cm⁻¹": 0.3}]}, {"r²SCAN_wavenumber_cm⁻¹": 470, "degeneracy": 1, "lies": "in the gap between the host's phonon bands, from 342 to 538 cm⁻¹", "shares_of_its_kinetic_energy": {"Li#1": 0.74, "N#2": 0.04, "Ga#10": 0.03, "Ga#6": 0.02}, "moves_for_a_longest_of_1": {"Li#1": "0.32 0.16 -0.93", "N#2": "0.10 -0.13 0.02", "N#3": "0.05 0.09 -0.04", "N#4": "0.07 0.04 0.02", "Ga#6": "0.00 0.05 0.01", "Fe#7": "-0.04 -0.02 0.03", "Ga#10": "-0.06 -0.03 0.01"}, "changes_of_bonds_with_those_moves": {"Li#1–N#2": 0.3, "Li#1–N#3": 0.3, "Li#1–Ga#5": -0.45, "Li#1–Ga#6": -0.5, "Li#1–Fe#7": 0.89, "Li#1–Ga#9": 0.4, "Li#1–Ga#8": 0.36, "Li#1–Ga#10": -0.89}, "direction_of_Li#1's_move": "21° from the c axis", "isotopes_in_r²SCAN": [{"change": "⁶Li in place of ⁷Li at Li#1", "wavenumber_cm⁻¹": 498, "shift_cm⁻¹": 28.1}]}], "light_atoms_in_r²SCAN": [{"atom": "Li#1", "neighbours_Å": {"N#2": 1.88, "N#3": 1.881, "N#4": 1.995, "Ga#5": 2.332, "Ga#6": 2.34, "Fe#7": 2.343, "Ga#9": 2.363, "Ga#8": 2.363, "Ga#10": 2.456}, "principal_axes": [{"axis": "-0.50 0.87 0.00", "force_constant_eV/Å²": 11.9, "own_wavenumber_cm⁻¹": 678, "quartiles_cm⁻¹": [580, 670, 790]}, {"axis": "0.87 0.50 0.01", "force_constant_eV/Å²": 7.41, "own_wavenumber_cm⁻¹": 536, "quartiles_cm⁻¹": [500, 500, 600]}, {"axis": "-0.01 0.00 1.00", "force_constant_eV/Å²": 5.44, "own_wavenumber_cm⁻¹": 459, "quartiles_cm⁻¹": [470, 470, 470]}]}], "bonds_by_method_Å": {"mean from Li#1 to N#2 and N#3": {"r²SCAN": 1.88, "HSE06": 1.887, "PBEsol": 1.877, "RPBE": 1.883}}, "host_crystal": {"primitive_cell_Å": ["3.1839 0.0000 0.0000", "-1.5920 2.7574 0.0000", "0.0000 0.0000 5.1846"], "supercell_matrices": {"72 sites": [[-2, 1, 1], [2, -1, 1], [3, 3, 1]]}}, "run_times": ["r²SCAN relaxation, force constants and local modes, in VASP, in the small cell (73 atoms): 8,368 s on 16 vCPUs (AMD EPYC).", "HSE06 relaxation and displacements, in VASP, in the small cell (73 atoms): 18,509 s on 32 vCPUs (Intel Xeon).", "PBEsol relaxation and displacements, in VASP, in the small cell (73 atoms): 1,379 s on 16 vCPUs (AMD EPYC).", "RPBE relaxation and displacements, in VASP, in the small cell (73 atoms): 1,687 s on 16 vCPUs (AMD EPYC).", "r²SCAN single point at another spin, in VASP, in the small cell, 2 runs (73 atoms): 288 to 348 s each on 16 vCPUs (AMD EPYC)."]}